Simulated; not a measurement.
{"title": "Diffusion of In through V₂AlC, as an interstitial", "series": ["Guests in V₂AlC, between the sites", "In in conducting carbides, between the sites"], "method": "Plane-wave PAW DFT in our DFT code, in a neutral periodic cell of the ideal crystal, of fixed size, at 0 K, with no zero-point energy or spin–orbit coupling. The learned potential PET-OMat-S 1.0 proposed starting structures, and gives none of the values. r²SCAN relaxed them with quicker settings: a 2×2×2 k-mesh, a smearing of 0.2 eV, coarser grids, larger cores for a host's late metals, and plane waves that fade out around 390 eV. r²SCAN's energies are single points at those structures, on a 6×6×5 mesh (interpolated from a coarser one) with that cutoff at 390 eV and a search for lower electronic and magnetic states, and are extrapolated from a smearing of 0.1 eV to none. PBEsol, RPBE and optB86b-vdW gave single points on the coarse mesh, with spin only where r²SCAN has moments and with those structures stretched to each one's own lattice, and take r²SCAN's correction for the mesh.", "search": "The potential found 25 forms and tried 105 paths between them. r²SCAN then made 32 relaxations, screened the saddles that could matter by single points, and made 29 climbing-image elastic bands, from bent starts. No saddle's vibrations were calculated. The search lets the guest push out a host atom that stays near, but adds no other defect to the ideal crystal. This is diffusion through the perfect lattice, while in a real film grain boundaries are often much faster.", "definitions": "The migration barrier is the highest saddle of the lowest path found on which the guest can travel without end, over the defect's lowest form. The highest saddle over the guest's own element is the solution energy plus the barrier. The guest comes from body-centred tetragonal In. The host's formation energy takes its carbon from diamond. A relaxation volume is by how much the defect would swell the crystal at a fixed shape (which the bulk modulus also assumes), and directions are on the conventional cell's three axes.", "known_errors": "Interstitials' barriers in compounds haven't been checked against measurements. In tests, a final mesh 1.6 times as dense moved 9 barriers by 0.01 eV on average (0.4% of their size, and 0.03 eV at most), and 21 vacancies' formation energies by 0.03 eV on average (1.4% of their size, and 0.13 eV at most). Cells of twice the size moved 14 barriers by 0.09 eV on average (3.0% of their size, and 0.39 eV at most), and 12 vacancies' formation energies by 0.07 eV on average (2.3% of their size, and 0.29 eV at most). VASP in our DFT code's place moved 7 barriers by 0.01 eV on average (0.3% of their size, and 0.02 eV at most), and 4 vacancies' formation energies by 0.01 eV on average (0.3% of their size, and 0.02 eV at most). The search can miss a lower path or form. Of 53 routes that a test searched again, twice as hard and with other potentials, 4 ended with a saddle or a resting form over 0.1 eV lower, and 2 with one that much higher, by up to 23% of the barrier. ", "host": {"name": "V₂AlC", "structure": "layered MAX phase", "space_group": "P6_3/mmc (194)", "r²SCAN lattice constants, Å": [2.886, 2.886, 13.119], "r²SCAN bulk modulus, GPa": 185, "supercell": "128 sites, at least 11.54 Å from their images", "formation energy, eV per atom": {"r²SCAN": -0.62, "PBEsol": -0.58, "RPBE": -0.56, "optB86b-vdW": -0.57}}, "values": {"migration barrier, eV": {"r²SCAN": 1.01, "PBEsol": 0.94, "RPBE": 0.99, "optB86b-vdW": 0.96}, "solution energy, eV": {"r²SCAN": 4.43, "PBEsol": 4.31, "RPBE": 4.3, "optB86b-vdW": 4.21}, "highest saddle over the guest's own element, eV": {"r²SCAN": 5.44, "PBEsol": 5.26, "RPBE": 5.29, "optB86b-vdW": 5.17}, "directions": "That barrier is for travel within the (0 0 1) plane or any equivalent.", "migration barrier in all three dimensions (an upper bound), eV": {"r²SCAN": 8.64, "PBEsol": 8.51, "RPBE": 8.18, "optB86b-vdW": 8.39}, "with the guest never resting on a host atom's site": {"lowest such form over the lowest of all, eV": {"r²SCAN": 0.99, "PBEsol": 0.91, "RPBE": 0.95, "optB86b-vdW": 0.92}, "migration barrier from that form, eV": {"r²SCAN": 7.92, "PBEsol": 7.78, "RPBE": 7.46, "optB86b-vdW": 7.7}}, "agreement": "r²SCAN, PBEsol, RPBE and optB86b-vdW put the migration barrier from 0.94 to 1.01 eV, a spread of 7% of r²SCAN's value."}, "rates": {"about": "Each is log₁₀ of a rate in s⁻¹, as ν exp(−E/kT) with that functional's energy. ν is 3 THz, the frequency in a sine-shaped well of the limiting hop's r²SCAN height, length and mass. That leaves out the entropy and the number of equivalent hops, which can add two or more decades, and an error of 0.1 eV is 0.75 decades at 400 °C.", "one interstitial's passages over the highest saddle": {"100 °C": {"r²SCAN": -1.1, "PBEsol": -0.3, "RPBE": -0.9, "optB86b-vdW": -0.5}, "400 °C": {"r²SCAN": 4.9, "PBEsol": 5.4, "RPBE": 5.1, "optB86b-vdW": 5.3}, "800 °C": {"r²SCAN": 7.8, "PBEsol": 8.0, "RPBE": 7.8, "optB86b-vdW": 8.0}}}, "the lowest form, in r²SCAN": {"form": "The guest is on a site of Al, 0.01 Å from its centre. An atom of Al (3.3 Å from the guest) lies off the sites, 2.25 Å from an atom of Al.", "guest's nearest atoms' distances, Å": {"V": [2.74, 2.74, 2.77, 2.77, 2.77, 2.77], "Al": [2.91, 2.92, 2.97, 2.97, 3.11, 3.12, 3.26]}, "guest's moment, μB": 0.0, "relaxation volume, Å³": 21.5, "atoms around the guest (x y z from it, Å)": "V 0.00 -1.69 -2.16; V 0.00 -1.69 2.16; V 1.47 0.85 2.19; V -1.47 0.85 -2.19; V 1.47 0.85 -2.19; V -1.47 0.85 2.19; Al -1.45 2.53 0.00; Al 1.45 2.53 0.00; Al -2.97 0.07 0.00; Al 2.97 0.07 0.00; Al 2.05 -2.33 0.00; Al -2.06 -2.35 0.00; Al 0.00 -3.26 0.00"}, "the highest saddle, in r²SCAN": {"on a hop in which": "an atom of Al moves 2.28 Å, the guest moves 1.67 Å and an atom of Al moves 1.67 Å", "guest's nearest atoms' distances, Å": {"Al": [2.34, 2.36, 2.46], "V": [2.66, 2.66, 2.71, 2.71, 2.91, 2.91]}, "guest's moment, μB": 0.0, "relaxation volume, Å³": 23.5, "atoms around the guest (x y z from it, Å)": "Al 0.14 2.34 0.00; Al -1.35 -1.93 0.00; Al 2.34 -0.76 0.00; V -1.13 0.97 -2.21; V -1.13 0.97 2.21; V 0.35 -1.60 -2.16; V 0.35 -1.60 2.16; V 1.75 0.94 -2.12; V 1.75 0.94 2.12; Al -2.60 1.73 0.00; C 0.33 0.09 -3.28; C 0.33 0.09 3.28; Al 0.59 -3.45 0.00"}, "path": {"about": "Energies here are r²SCAN's with the quicker settings, over form A, which is the lowest with the final ones. These hops can be repeated without end, and each round advances the guest by 2.5 Å along [2 1 0] on average.", "forms": {"A": {"energy, eV": 0.0, "form": "The guest is on a site of Al, 0.01 Å from its centre. An atom of Al (3.3 Å from the guest) lies off the sites, 2.25 Å from an atom of Al."}, "B": {"energy, eV": 0.98, "form": "The guest lies off the sites, 1.67 Å from the nearest. Empty or shared sites: Al (1.7 Å from the guest), Al (1.7 Å from the guest), Al (1.7 Å from the guest). An atom of Al lies off the sites, 2.38 Å from the guest. An atom of Al lies off the sites, 2.38 Å from the guest. An atom of Al lies off the sites, 2.38 Å from the guest."}}, "hops": [{"from": "A", "to": "B", "in which": "an atom of Al moves 2.28 Å, the guest moves 1.67 Å and an atom of Al moves 1.67 Å", "top, eV": 1.0}, {"from": "B", "to": "A", "in which": "an atom of Al moves 2.28 Å, the guest moves 1.67 Å and an atom of Al moves 1.67 Å", "top, eV": 1.0}, {"from": "A", "to": "A", "in which": "an atom of Al moves 2.0 Å, an atom of Al moves 1.58 Å and an atom of Al moves 1.58 Å", "top, eV": 0.57}]}, "run_times": ["r²SCAN relaxation of the perfect supercell, in our DFT code (128 atoms): 65 s on 16 vCPUs (AMD EPYC).", "r²SCAN single points at the full cutoff, on the fine mesh with a search for lower electronic states, and on the coarse mesh, in our DFT code (128 atoms): 1,558 s on 16 vCPUs (AMD EPYC).", "single points in PBEsol, RPBE, optB86b-vdW, in our DFT code (128 atoms): 207 s on 8 vCPUs (AMD EPYC).", "relaxations of a reference crystal or molecule in each functional, in our DFT code, 10 runs (1 to 8 atoms): 4 to 51 s each on 8 vCPUs (AMD EPYC, Intel Xeon).", "a search for forms and paths with the learned potential PET-OMat-S 1.0, which only proposes structures (129 atoms): 3,184 s on 8 vCPUs (AMD EPYC).", "a stretch of the search for the lowest path, which is many r²SCAN relaxations and elastic bands, in our DFT code (129 atoms): 881 s on one H100.", "r²SCAN single points at the full cutoff, on the fine mesh with a search for lower electronic states, and on the coarse mesh, in our DFT code, 7 runs (129 atoms): 46 to 64 s each on one H100.", "single points in PBEsol, RPBE, optB86b-vdW, in our DFT code (129 atoms): 52 s on one H100."]}